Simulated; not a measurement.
{"series": "Thermal ALD on Mo(321) from Mo((CH3)3CN)2(N(CH3)2)2", "what_changes": "the co-reactant", "about": "These values are gathered from the members' own records, and the series may have further members that aren't given here. A pair of members is compared in the methods that have both. The methods disagree on it if two put it in opposite orders, each by more than any stated margin, and it's otherwise too close to tell if one is within that margin. Signs are counted likewise. A percentage is null where the mean size is within the margin. Agreement between methods doesn't show that they're right.", "quantities": [{"quantity": "the lowest temperature at which the film grows, limited or not, in K", "methods_and_checks": ["Our own mean-field simulations of thermal ALD on one face of the film, every 25 °C from 50 to 650 °C, with rate constants from plane-wave DFT: rev-vdW-DF2's structures and vibrations, and each functional's single points. Doses are 10 Pa of the precursor for 2 s and 100 Pa of each co-reactant for 10 s. optB88-vdW is close kin to rev-vdW-DF2, and RPBE has no dispersion, which can give a molecule a false barrier to landing. The model has only the film's own surface and buries free carbon only where a quantity says so, so it can miss the decomposition that ends a real window. It assumes that by-products never return, so that an uphill cycle can run, that a dose of Si or B limits itself, and that just one layer of a compound film can react in a cycle, and mixes freely. It also assumes that H and a co-reactant's own species don't crowd the precursor's, though in DFT's layers they do. Many windows rest on that, so a note gives rev-vdW-DF2's value with shared crowding where it differs. Each cycle has its own list of steps, whose choice can change a carbon-bearing precursor's growth hundreds of times, and decide whether there is any. A full layer can jam, since a step's products need their whole size in it, which can give a false lack of growth. Growth can be very sensitive to those sizes: making one residue 7% smaller cut one cycle's a hundredfold, and giving fragments that differ only in H their own sizes, in place of one, moved some onsets by over 200 K, in several functionals alike. Growth counts as the film's where it's near its composition, the precursor doesn't go on depositing with its residues, and no one foreign solid stays favoured, with over one atom a nm² of its foreign elements on the face, through all the doses (in unlimited growth, the precursor's) of the last cycle, or of most of the last ones where they swing. One usually is after some dose, so a real film may be impure. Growth doesn't count as self-limited where a longer dose of the precursor, or of a co-reactant with Al or Zn, was found to raise the deposit steeply, to several layers. All four functionals put every checked deposition from a halide, a carbonyl or RuO4 too far uphill, by about half of its enthalpy's mean size, so a lack of growth, or etching, may be false even where they agree. This model missed our pass mark against published processes (70% of each outcome right, and temperatures within 50 K, better than guessing their median and 75% in order). So did an earlier version, whose cases guided its changes. It ran at its own doses, on flat faces, and is fitted to no case, but wasn't built blind to any. Growth counted, self-limited or not, at any temperature that the paper tried, unless one foreign solid stayed favoured. The figures are rev-vdW-DF2's. Its new cases are too few for a pass. Of 6 processes that grew the metal, it grew it in 3, but all of those are just old cases with one more dose. In 6 that grew an oxide or a nitride, it grew no metal, but nothing else either. For 7 precursors, its temperatures of decomposition were a mean 219 K from the published ones (42% of the absolute temperature; +162 K with its sign), or 120 K (23%; +40 K) if their carbon can become graphite, against 85 K for guessing their median. Many of the published ones are only upper bounds, and one is disputed. On the old cases, which are no test of the changes, it grew the metal in 19 of the 24 that did (RPBE in 4, and rev-vdW-DF2 in 2 if every adsorbate crowds every other), and wrongly in 3 of the 11 that didn't. It was off by 78 K (16%; +58 K) in 18 lowest reported temperatures of growth, against 47 K for guessing, and by 267 K (50%; +255 K) in 8 of decomposition, or 126 K (24%; +37 K) with graphite, against 86 K. Temperatures outside 50 to 650 °C count as those ends, and without graphite 9 of the 15 precursors didn't decompose below 650 °C. Most of the processes that grew the metal burn the ligands of Ru, Rh or Ir, and none confirms the model's growth from a chloride, or of a silicide or an aluminide. The model also missed our pass mark on published processes for Co, Cu, Ni, Pt, W and four nitrides, with no silicide or aluminide among them. They were listed beforehand, but the model was then changed after runs on closely related cycles, and a few weren't calculated. In rev-vdW-DF2 it grew the metal in 13 of 15 that did (7 if every adsorbate crowds every other, and 4 in RPBE), though two of those were only a Cu precursor's own decomposition. The count stayed at 13 until more of nitrogen's steps were added, which made it 14, but that came after these results had been seen, so the gain is no test. It grew the metal in just 2 of 12 more that had been set aside as poorer tests. It grew a conducting nitride in 2 of 10 that did, and only from 450 °C. Of 28 that gave an oxide, another nitride or nothing, it wrongly grew the conductor in 11 (4 with that crowding), and nothing in 14. With O₂ or O₃ as the only co-reactant, all 12 processes of Co, Cu, Ni and W really gave oxides, but it gave the metal in 7. It was off by a mean 122 K (23% of the absolute temperature; +89 K with its sign) in 11 lowest reported temperatures of growth, most of all on the nitrides, against 79 K for guessing their median. In 11 temperatures of decomposition, many only bounds and none on Cu or Ni, it was off by 264 K (51%; +264 K), or 135 K (26%; +84 K) with graphite, against 66 K. Those figures count as 650 °C the 2 that didn't grow below that, and the 7 that didn't decompose (1 with graphite)."], "members": [{"member": "Al(CH3)3", "note": "None up to 923 K in rev-vdW-DF2, r²SCAN+rVV10, optB88-vdW and RPBE. In the model all sites are alike, and each fragment and top has the best place that was found, so on this face every site can act as the step's edge, and the terraces have no paths of their own. The precursor's carbon has no sink in the model's main runs, so any that stays shuts the face, and limits the growth by assumption. A lack of deposition by the precursor alone, or a window's upper end, is therefore no sign that it's stable. In the other limit, if its carbon can also become graphite with no barrier, which may be too easy, the precursor alone first goes on depositing at 325 °C in rev-vdW-DF2. Only bare C atoms and chains become graphite, so any other fragments can jam the face, and delay that by over 100 K. Near or below the simulated amounts of C*, DFT's layers rebuild the face or react, so their saturation is unsure, and a real face may go on reacting."}, {"member": "B2H6", "note": "None up to 923 K in rev-vdW-DF2, r²SCAN+rVV10, optB88-vdW and RPBE. In the model all sites are alike, and each fragment and top has the best place that was found, so on this face every site can act as the step's edge, and the terraces have no paths of their own. The precursor's carbon has no sink in the model's main runs, so any that stays shuts the face, and limits the growth by assumption. A lack of deposition by the precursor alone, or a window's upper end, is therefore no sign that it's stable. In the other limit, if its carbon can also become graphite with no barrier, which may be too easy, the precursor alone first goes on depositing at 325 °C in rev-vdW-DF2. Only bare C atoms and chains become graphite, so any other fragments can jam the face, and delay that by over 100 K. Near or below the simulated amounts of B* and C*, DFT's layers rebuild the face or react, so their saturation is unsure, and a real face may go on reacting."}, {"member": "CH3OH", "note": "None up to 923 K in rev-vdW-DF2, r²SCAN+rVV10, optB88-vdW and RPBE. In the model all sites are alike, and each fragment and top has the best place that was found, so on this face every site can act as the step's edge, and the terraces have no paths of their own. The precursor's carbon has no sink in the model's main runs, so any that stays shuts the face, and limits the growth by assumption. A lack of deposition by the precursor alone, or a window's upper end, is therefore no sign that it's stable. In the other limit, if its carbon can also become graphite with no barrier, which may be too easy, the precursor alone first goes on depositing at 325 °C in rev-vdW-DF2. Only bare C atoms and chains become graphite, so any other fragments can jam the face, and delay that by over 100 K. Near or below the simulated amounts of C*, DFT's layers rebuild the face or react, so their saturation is unsure, and a real face may go on reacting."}, {"member": "H2", "note": "None up to 923 K in rev-vdW-DF2, r²SCAN+rVV10, optB88-vdW and RPBE. In the model all sites are alike, and each fragment and top has the best place that was found, so on this face every site can act as the step's edge, and the terraces have no paths of their own. The precursor's carbon has no sink in the model's main runs, so any that stays shuts the face, and limits the growth by assumption. A lack of deposition by the precursor alone, or a window's upper end, is therefore no sign that it's stable. In the other limit, if its carbon can also become graphite with no barrier, which may be too easy, the precursor alone first goes on depositing at 325 °C in rev-vdW-DF2. Only bare C atoms and chains become graphite, so any other fragments can jam the face, and delay that by over 100 K. Near or below the simulated amounts of C*, DFT's layers rebuild the face or react, so their saturation is unsure, and a real face may go on reacting."}, {"member": "H2O", "note": "None up to 923 K in RPBE. With shared crowding, none. The cycles already deposit from 598 K in rev-vdW-DF2 (solid MoO2), 598 K in r²SCAN+rVV10 (solid MoO2) and 598 K in optB88-vdW (solid MoO2), and only the favouring of that solid keeps this from counting. How much of it would form wasn't calculated. At 375 °C rev-vdW-DF2 favours solid MoC after Mo((CH3)3CN)2(N(CH3)2)2, by 0.28 eV an atom; and MoO2 after H2O, by 0.39 eV an atom. The model keeps such atoms on top, for another dose to remove, so a real film may be less pure, or that solid. In the model all sites are alike, and each fragment and top has the best place that was found, so on this face every site can act as the step's edge, and the terraces have no paths of their own. The precursor's carbon has no sink in the model's main runs, so any that stays shuts the face, and limits the growth by assumption. A lack of deposition by the precursor alone, or a window's upper end, is therefore no sign that it's stable. In the other limit, if its carbon can also become graphite with no barrier, which may be too easy, the precursor alone first goes on depositing at 325 °C in rev-vdW-DF2. Only bare C atoms and chains become graphite, so any other fragments can jam the face, and delay that by over 100 K. Near or below the simulated amounts of C* and O*, DFT's layers rebuild the face or react, so their saturation is unsure, and a real face may go on reacting.", "rev-vdW-DF2": 623.0, "r²SCAN+rVV10": 648.0, "optB88-vdW": 623.0}, {"member": "HCOOH", "note": "None up to 923 K in RPBE. With shared crowding, none. The cycles already deposit from 573 K in rev-vdW-DF2 (solid MoO2), 598 K in r²SCAN+rVV10 (solid MoO2) and 598 K in optB88-vdW (solid MoO2), and only the favouring of that solid keeps this from counting. How much of it would form wasn't calculated. At 400 °C rev-vdW-DF2 favours solid MoC after Mo((CH3)3CN)2(N(CH3)2)2, by 0.27 eV an atom; and MoO2 after HCOOH, by 0.60 eV an atom. The model keeps such atoms on top, for another dose to remove, so a real film may be less pure, or that solid. In the model all sites are alike, and each fragment and top has the best place that was found, so on this face every site can act as the step's edge, and the terraces have no paths of their own. The precursor's carbon has no sink in the model's main runs, so any that stays shuts the face, and limits the growth by assumption. A lack of deposition by the precursor alone, or a window's upper end, is therefore no sign that it's stable. In the other limit, if its carbon can also become graphite with no barrier, which may be too easy, the precursor alone first goes on depositing at 325 °C in rev-vdW-DF2. Only bare C atoms and chains become graphite, so any other fragments can jam the face, and delay that by over 100 K. Near or below the simulated amounts of C* and O*, DFT's layers rebuild the face or react, so their saturation is unsure, and a real face may go on reacting.", "rev-vdW-DF2": 648.0, "r²SCAN+rVV10": 673.0, "optB88-vdW": 648.0}, {"member": "N2H4", "note": "None up to 923 K in rev-vdW-DF2, r²SCAN+rVV10, optB88-vdW and RPBE. With shared crowding, 823 K. The cycles already deposit from 873 K in rev-vdW-DF2 (solid Mo2C), 848 K in r²SCAN+rVV10 (solid MoC) and 773 K in optB88-vdW (solid MoC), and only the favouring of that solid keeps this from counting. How much of it would form wasn't calculated. In the model all sites are alike, and each fragment and top has the best place that was found, so on this face every site can act as the step's edge, and the terraces have no paths of their own. The precursor's carbon has no sink in the model's main runs, so any that stays shuts the face, and limits the growth by assumption. A lack of deposition by the precursor alone, or a window's upper end, is therefore no sign that it's stable. In the other limit, if its carbon can also become graphite with no barrier, which may be too easy, the precursor alone first goes on depositing at 325 °C in rev-vdW-DF2. Only bare C atoms and chains become graphite, so any other fragments can jam the face, and delay that by over 100 K. Near or below the simulated amounts of C* and N*, DFT's layers rebuild the face or react, so their saturation is unsure, and a real face may go on reacting."}, {"member": "NH3", "note": "None up to 923 K in rev-vdW-DF2, r²SCAN+rVV10, optB88-vdW and RPBE. In the model all sites are alike, and each fragment and top has the best place that was found, so on this face every site can act as the step's edge, and the terraces have no paths of their own. The precursor's carbon has no sink in the model's main runs, so any that stays shuts the face, and limits the growth by assumption. A lack of deposition by the precursor alone, or a window's upper end, is therefore no sign that it's stable. In the other limit, if its carbon can also become graphite with no barrier, which may be too easy, the precursor alone first goes on depositing at 325 °C in rev-vdW-DF2. Only bare C atoms and chains become graphite, so any other fragments can jam the face, and delay that by over 100 K. Near or below the simulated amounts of C* and N*, DFT's layers rebuild the face or react, so their saturation is unsure, and a real face may go on reacting."}, {"member": "O2", "note": "None up to 923 K in RPBE. With shared crowding, none. At 400 °C rev-vdW-DF2 favours solid MoC after Mo((CH3)3CN)2(N(CH3)2)2, by 0.27 eV an atom; and MoO2 after O2, by 1.51 eV an atom. The model keeps such atoms on top, for another dose to remove, so a real film may be less pure, or that solid. With O2 or O3 alone, all 12 checked published processes of Co, Cu, Ni and W gave oxides, which can't grow in these cycles, so the growth of metallic Mo is probably false. In the model all sites are alike, and each fragment and top has the best place that was found, so on this face every site can act as the step's edge, and the terraces have no paths of their own. The precursor's carbon has no sink in the model's main runs, so any that stays shuts the face, and limits the growth by assumption. A lack of deposition by the precursor alone, or a window's upper end, is therefore no sign that it's stable. In the other limit, if its carbon can also become graphite with no barrier, which may be too easy, the precursor alone first goes on depositing at 325 °C in rev-vdW-DF2. Only bare C atoms and chains become graphite, so any other fragments can jam the face, and delay that by over 100 K. Near or below the simulated amounts of C* and O*, DFT's layers rebuild the face or react, so their saturation is unsure, and a real face may go on reacting.", "rev-vdW-DF2": 648.0, "r²SCAN+rVV10": 673.0, "optB88-vdW": 648.0}, {"member": "O2 and then H2", "note": "None up to 923 K in RPBE. With shared crowding, none. At 375 °C rev-vdW-DF2 favours solid MoC after Mo((CH3)3CN)2(N(CH3)2)2, by 0.27 eV an atom; and MoO2 after O2, by 1.53 eV an atom; and MoO2 after H2, by 0.40 eV an atom. The model keeps such atoms on top, for another dose to remove, so a real film may be less pure, or that solid. In the model all sites are alike, and each fragment and top has the best place that was found, so on this face every site can act as the step's edge, and the terraces have no paths of their own. The precursor's carbon has no sink in the model's main runs, so any that stays shuts the face, and limits the growth by assumption. A lack of deposition by the precursor alone, or a window's upper end, is therefore no sign that it's stable. In the other limit, if its carbon can also become graphite with no barrier, which may be too easy, the precursor alone first goes on depositing at 325 °C in rev-vdW-DF2. Only bare C atoms and chains become graphite, so any other fragments can jam the face, and delay that by over 100 K. MoO3 leaves as fast as its vapour pressure in the model allows at 350 °C in RPBE. That rate is an upper bound, and the pressure can be several powers of ten off, so any etching, onset or end of growth there is unsure. Up to 400 °C the film is etched as MoO3 in only some functionals (350 °C in RPBE), so that may be their error. At 350 °C that gas's vapour pressure is about 1e-16 Pa in rev-vdW-DF2, 1e-20 Pa in r²SCAN+rVV10, 1e-17 Pa in optB88-vdW and 1e-5 Pa in RPBE. Near or below the simulated amounts of C* and O*, DFT's layers rebuild the face or react, so their saturation is unsure, and a real face may go on reacting.", "rev-vdW-DF2": 623.0, "r²SCAN+rVV10": 673.0, "optB88-vdW": 648.0}, {"member": "O3", "note": "None up to 923 K in RPBE. With shared crowding, none. At 400 °C rev-vdW-DF2 favours solid MoC after Mo((CH3)3CN)2(N(CH3)2)2, by 0.27 eV an atom; and MoO2 after O3, by 1.66 eV an atom. The model keeps such atoms on top, for another dose to remove, so a real film may be less pure, or that solid. With O2 or O3 alone, all 12 checked published processes of Co, Cu, Ni and W gave oxides, which can't grow in these cycles, so the growth of metallic Mo is probably false. In the model all sites are alike, and each fragment and top has the best place that was found, so on this face every site can act as the step's edge, and the terraces have no paths of their own. The precursor's carbon has no sink in the model's main runs, so any that stays shuts the face, and limits the growth by assumption. A lack of deposition by the precursor alone, or a window's upper end, is therefore no sign that it's stable. In the other limit, if its carbon can also become graphite with no barrier, which may be too easy, the precursor alone first goes on depositing at 325 °C in rev-vdW-DF2. Only bare C atoms and chains become graphite, so any other fragments can jam the face, and delay that by over 100 K. Near or below the simulated amounts of C* and O*, DFT's layers rebuild the face or react, so their saturation is unsure, and a real face may go on reacting.", "rev-vdW-DF2": 648.0, "r²SCAN+rVV10": 673.0, "optB88-vdW": 648.0}, {"member": "O3 and then H2", "note": "None up to 923 K in RPBE. With shared crowding, none. At 375 °C rev-vdW-DF2 favours solid MoC after Mo((CH3)3CN)2(N(CH3)2)2, by 0.27 eV an atom; and MoO2 after O3, by 1.68 eV an atom; and MoO2 after H2, by 0.40 eV an atom. The model keeps such atoms on top, for another dose to remove, so a real film may be less pure, or that solid. In the model all sites are alike, and each fragment and top has the best place that was found, so on this face every site can act as the step's edge, and the terraces have no paths of their own. The precursor's carbon has no sink in the model's main runs, so any that stays shuts the face, and limits the growth by assumption. A lack of deposition by the precursor alone, or a window's upper end, is therefore no sign that it's stable. In the other limit, if its carbon can also become graphite with no barrier, which may be too easy, the precursor alone first goes on depositing at 325 °C in rev-vdW-DF2. Only bare C atoms and chains become graphite, so any other fragments can jam the face, and delay that by over 100 K. MoO3 leaves as fast as its vapour pressure in the model allows at 350 °C in RPBE. That rate is an upper bound, and the pressure can be several powers of ten off, so any etching, onset or end of growth there is unsure. Up to 400 °C the film is etched as MoO3 in only some functionals (350 °C in RPBE), so that may be their error. At 350 °C that gas's vapour pressure is about 1e-16 Pa in rev-vdW-DF2, 1e-20 Pa in r²SCAN+rVV10, 1e-17 Pa in optB88-vdW and 1e-5 Pa in RPBE. Near or below the simulated amounts of C* and O*, DFT's layers rebuild the face or react, so their saturation is unsure, and a real face may go on reacting.", "rev-vdW-DF2": 623.0, "r²SCAN+rVV10": 673.0, "optB88-vdW": 648.0}, {"member": "Si2H6", "note": "None up to 923 K in rev-vdW-DF2, r²SCAN+rVV10, optB88-vdW and RPBE. In the model all sites are alike, and each fragment and top has the best place that was found, so on this face every site can act as the step's edge, and the terraces have no paths of their own. The precursor's carbon has no sink in the model's main runs, so any that stays shuts the face, and limits the growth by assumption. A lack of deposition by the precursor alone, or a window's upper end, is therefore no sign that it's stable. In the other limit, if its carbon can also become graphite with no barrier, which may be too easy, the precursor alone first goes on depositing at 325 °C in rev-vdW-DF2. Only bare C atoms and chains become graphite, so any other fragments can jam the face, and delay that by over 100 K. Near or below the simulated amounts of C*, DFT's layers rebuild the face or react, so their saturation is unsure, and a real face may go on reacting."}, {"member": "SiH4", "note": "None up to 923 K in rev-vdW-DF2, r²SCAN+rVV10, optB88-vdW and RPBE. In the model all sites are alike, and each fragment and top has the best place that was found, so on this face every site can act as the step's edge, and the terraces have no paths of their own. The precursor's carbon has no sink in the model's main runs, so any that stays shuts the face, and limits the growth by assumption. A lack of deposition by the precursor alone, or a window's upper end, is therefore no sign that it's stable. In the other limit, if its carbon can also become graphite with no barrier, which may be too easy, the precursor alone first goes on depositing at 325 °C in rev-vdW-DF2. Only bare C atoms and chains become graphite, so any other fragments can jam the face, and delay that by over 100 K. Near or below the simulated amounts of C*, DFT's layers rebuild the face or react, so their saturation is unsure, and a real face may go on reacting."}], "agreement": {"margin": 25.0, "all methods": {"on_each_member's_sign": {"agree": 6, "disagree": 0}, "on_each_pair's_order": {"agree": 0, "disagree": 0, "too_close_to_tell": 15}}, "r²SCAN+rVV10 against rev-vdW-DF2": {"on_each_member's_sign": {"agree": 6, "disagree": 0}, "on_each_pair's_order": {"agree": 0, "disagree": 0, "too_close_to_tell": 15}, "mean_difference": 33.3, "mean_absolute_difference_as_percent_of_the_mean_size": 5.2, "mean_absolute_difference_in_changes_between_members_as_percent_of_their_mean_size": null}, "optB88-vdW against rev-vdW-DF2": {"on_each_member's_sign": {"agree": 6, "disagree": 0}, "on_each_pair's_order": {"agree": 0, "disagree": 0, "too_close_to_tell": 15}, "mean_difference": 8.33, "mean_absolute_difference_as_percent_of_the_mean_size": 1.3, "mean_absolute_difference_in_changes_between_members_as_percent_of_their_mean_size": null}}}, {"quantity": "the width of the film's window of self-limited growth up to 400 °C, in K (25 for each temperature in it)", "methods_and_checks": ["Our own mean-field simulations of thermal ALD on one face of the film, every 25 °C from 50 to 650 °C, with rate constants from plane-wave DFT: rev-vdW-DF2's structures and vibrations, and each functional's single points. Doses are 10 Pa of the precursor for 2 s and 100 Pa of each co-reactant for 10 s. optB88-vdW is close kin to rev-vdW-DF2, and RPBE has no dispersion, which can give a molecule a false barrier to landing. The model has only the film's own surface and buries free carbon only where a quantity says so, so it can miss the decomposition that ends a real window. It assumes that by-products never return, so that an uphill cycle can run, that a dose of Si or B limits itself, and that just one layer of a compound film can react in a cycle, and mixes freely. It also assumes that H and a co-reactant's own species don't crowd the precursor's, though in DFT's layers they do. Many windows rest on that, so a note gives rev-vdW-DF2's value with shared crowding where it differs. Each cycle has its own list of steps, whose choice can change a carbon-bearing precursor's growth hundreds of times, and decide whether there is any. A full layer can jam, since a step's products need their whole size in it, which can give a false lack of growth. Growth can be very sensitive to those sizes: making one residue 7% smaller cut one cycle's a hundredfold, and giving fragments that differ only in H their own sizes, in place of one, moved some onsets by over 200 K, in several functionals alike. Growth counts as the film's where it's near its composition, the precursor doesn't go on depositing with its residues, and no one foreign solid stays favoured, with over one atom a nm² of its foreign elements on the face, through all the doses (in unlimited growth, the precursor's) of the last cycle, or of most of the last ones where they swing. One usually is after some dose, so a real film may be impure. Growth doesn't count as self-limited where a longer dose of the precursor, or of a co-reactant with Al or Zn, was found to raise the deposit steeply, to several layers. All four functionals put every checked deposition from a halide, a carbonyl or RuO4 too far uphill, by about half of its enthalpy's mean size, so a lack of growth, or etching, may be false even where they agree. This model missed our pass mark against published processes (70% of each outcome right, and temperatures within 50 K, better than guessing their median and 75% in order). So did an earlier version, whose cases guided its changes. It ran at its own doses, on flat faces, and is fitted to no case, but wasn't built blind to any. Growth counted, self-limited or not, at any temperature that the paper tried, unless one foreign solid stayed favoured. The figures are rev-vdW-DF2's. Its new cases are too few for a pass. Of 6 processes that grew the metal, it grew it in 3, but all of those are just old cases with one more dose. In 6 that grew an oxide or a nitride, it grew no metal, but nothing else either. For 7 precursors, its temperatures of decomposition were a mean 219 K from the published ones (42% of the absolute temperature; +162 K with its sign), or 120 K (23%; +40 K) if their carbon can become graphite, against 85 K for guessing their median. Many of the published ones are only upper bounds, and one is disputed. On the old cases, which are no test of the changes, it grew the metal in 19 of the 24 that did (RPBE in 4, and rev-vdW-DF2 in 2 if every adsorbate crowds every other), and wrongly in 3 of the 11 that didn't. It was off by 78 K (16%; +58 K) in 18 lowest reported temperatures of growth, against 47 K for guessing, and by 267 K (50%; +255 K) in 8 of decomposition, or 126 K (24%; +37 K) with graphite, against 86 K. Temperatures outside 50 to 650 °C count as those ends, and without graphite 9 of the 15 precursors didn't decompose below 650 °C. Most of the processes that grew the metal burn the ligands of Ru, Rh or Ir, and none confirms the model's growth from a chloride, or of a silicide or an aluminide. The model also missed our pass mark on published processes for Co, Cu, Ni, Pt, W and four nitrides, with no silicide or aluminide among them. They were listed beforehand, but the model was then changed after runs on closely related cycles, and a few weren't calculated. In rev-vdW-DF2 it grew the metal in 13 of 15 that did (7 if every adsorbate crowds every other, and 4 in RPBE), though two of those were only a Cu precursor's own decomposition. The count stayed at 13 until more of nitrogen's steps were added, which made it 14, but that came after these results had been seen, so the gain is no test. It grew the metal in just 2 of 12 more that had been set aside as poorer tests. It grew a conducting nitride in 2 of 10 that did, and only from 450 °C. Of 28 that gave an oxide, another nitride or nothing, it wrongly grew the conductor in 11 (4 with that crowding), and nothing in 14. With O₂ or O₃ as the only co-reactant, all 12 processes of Co, Cu, Ni and W really gave oxides, but it gave the metal in 7. It was off by a mean 122 K (23% of the absolute temperature; +89 K with its sign) in 11 lowest reported temperatures of growth, most of all on the nitrides, against 79 K for guessing their median. In 11 temperatures of decomposition, many only bounds and none on Cu or Ni, it was off by 264 K (51%; +264 K), or 135 K (26%; +84 K) with graphite, against 66 K. Those figures count as 650 °C the 2 that didn't grow below that, and the 7 that didn't decompose (1 with graphite)."], "members": [{"member": "Al(CH3)3", "note": "In the model all sites are alike, and each fragment and top has the best place that was found, so on this face every site can act as the step's edge, and the terraces have no paths of their own. The precursor's carbon has no sink in the model's main runs, so any that stays shuts the face, and limits the growth by assumption. A lack of deposition by the precursor alone, or a window's upper end, is therefore no sign that it's stable. In the other limit, if its carbon can also become graphite with no barrier, which may be too easy, the precursor alone first goes on depositing at 325 °C in rev-vdW-DF2. Only bare C atoms and chains become graphite, so any other fragments can jam the face, and delay that by over 100 K. Near or below the simulated amounts of C*, DFT's layers rebuild the face or react, so their saturation is unsure, and a real face may go on reacting.", "rev-vdW-DF2": 0.0, "r²SCAN+rVV10": 0.0, "optB88-vdW": 0.0, "RPBE": 0.0}, {"member": "B2H6", "note": "In the model all sites are alike, and each fragment and top has the best place that was found, so on this face every site can act as the step's edge, and the terraces have no paths of their own. The precursor's carbon has no sink in the model's main runs, so any that stays shuts the face, and limits the growth by assumption. A lack of deposition by the precursor alone, or a window's upper end, is therefore no sign that it's stable. In the other limit, if its carbon can also become graphite with no barrier, which may be too easy, the precursor alone first goes on depositing at 325 °C in rev-vdW-DF2. Only bare C atoms and chains become graphite, so any other fragments can jam the face, and delay that by over 100 K. Near or below the simulated amounts of B* and C*, DFT's layers rebuild the face or react, so their saturation is unsure, and a real face may go on reacting.", "rev-vdW-DF2": 0.0, "r²SCAN+rVV10": 0.0, "optB88-vdW": 0.0, "RPBE": 0.0}, {"member": "CH3OH", "note": "In the model all sites are alike, and each fragment and top has the best place that was found, so on this face every site can act as the step's edge, and the terraces have no paths of their own. The precursor's carbon has no sink in the model's main runs, so any that stays shuts the face, and limits the growth by assumption. A lack of deposition by the precursor alone, or a window's upper end, is therefore no sign that it's stable. In the other limit, if its carbon can also become graphite with no barrier, which may be too easy, the precursor alone first goes on depositing at 325 °C in rev-vdW-DF2. Only bare C atoms and chains become graphite, so any other fragments can jam the face, and delay that by over 100 K. Near or below the simulated amounts of C*, DFT's layers rebuild the face or react, so their saturation is unsure, and a real face may go on reacting.", "rev-vdW-DF2": 0.0, "r²SCAN+rVV10": 0.0, "optB88-vdW": 0.0, "RPBE": 0.0}, {"member": "H2", "note": "In the model all sites are alike, and each fragment and top has the best place that was found, so on this face every site can act as the step's edge, and the terraces have no paths of their own. The precursor's carbon has no sink in the model's main runs, so any that stays shuts the face, and limits the growth by assumption. A lack of deposition by the precursor alone, or a window's upper end, is therefore no sign that it's stable. In the other limit, if its carbon can also become graphite with no barrier, which may be too easy, the precursor alone first goes on depositing at 325 °C in rev-vdW-DF2. Only bare C atoms and chains become graphite, so any other fragments can jam the face, and delay that by over 100 K. Near or below the simulated amounts of C*, DFT's layers rebuild the face or react, so their saturation is unsure, and a real face may go on reacting.", "rev-vdW-DF2": 0.0, "r²SCAN+rVV10": 0.0, "optB88-vdW": 0.0, "RPBE": 0.0}, {"member": "H2O", "note": "With shared crowding, 0 K. The precursor's own deposition leaves 0 K of rev-vdW-DF2's window if its carbon can also become graphite with no barrier. At 375 °C rev-vdW-DF2 favours solid MoC after Mo((CH3)3CN)2(N(CH3)2)2, by 0.28 eV an atom; and MoO2 after H2O, by 0.39 eV an atom. The model keeps such atoms on top, for another dose to remove, so a real film may be less pure, or that solid. In the model all sites are alike, and each fragment and top has the best place that was found, so on this face every site can act as the step's edge, and the terraces have no paths of their own. The precursor's carbon has no sink in the model's main runs, so any that stays shuts the face, and limits the growth by assumption. A lack of deposition by the precursor alone, or a window's upper end, is therefore no sign that it's stable. In the other limit, if its carbon can also become graphite with no barrier, which may be too easy, the precursor alone first goes on depositing at 325 °C in rev-vdW-DF2. Only bare C atoms and chains become graphite, so any other fragments can jam the face, and delay that by over 100 K. Near or below the simulated amounts of C* and O*, DFT's layers rebuild the face or react, so their saturation is unsure, and a real face may go on reacting.", "rev-vdW-DF2": 75.0, "r²SCAN+rVV10": 50.0, "optB88-vdW": 75.0, "RPBE": 0.0}, {"member": "HCOOH", "note": "With shared crowding, 0 K. The precursor's own deposition leaves 0 K of rev-vdW-DF2's window if its carbon can also become graphite with no barrier. At 400 °C rev-vdW-DF2 favours solid MoC after Mo((CH3)3CN)2(N(CH3)2)2, by 0.27 eV an atom; and MoO2 after HCOOH, by 0.60 eV an atom. The model keeps such atoms on top, for another dose to remove, so a real film may be less pure, or that solid. In the model all sites are alike, and each fragment and top has the best place that was found, so on this face every site can act as the step's edge, and the terraces have no paths of their own. The precursor's carbon has no sink in the model's main runs, so any that stays shuts the face, and limits the growth by assumption. A lack of deposition by the precursor alone, or a window's upper end, is therefore no sign that it's stable. In the other limit, if its carbon can also become graphite with no barrier, which may be too easy, the precursor alone first goes on depositing at 325 °C in rev-vdW-DF2. Only bare C atoms and chains become graphite, so any other fragments can jam the face, and delay that by over 100 K. Near or below the simulated amounts of C* and O*, DFT's layers rebuild the face or react, so their saturation is unsure, and a real face may go on reacting.", "rev-vdW-DF2": 50.0, "r²SCAN+rVV10": 25.0, "optB88-vdW": 50.0, "RPBE": 0.0}, {"member": "N2H4", "note": "In the model all sites are alike, and each fragment and top has the best place that was found, so on this face every site can act as the step's edge, and the terraces have no paths of their own. The precursor's carbon has no sink in the model's main runs, so any that stays shuts the face, and limits the growth by assumption. A lack of deposition by the precursor alone, or a window's upper end, is therefore no sign that it's stable. In the other limit, if its carbon can also become graphite with no barrier, which may be too easy, the precursor alone first goes on depositing at 325 °C in rev-vdW-DF2. Only bare C atoms and chains become graphite, so any other fragments can jam the face, and delay that by over 100 K. Near or below the simulated amounts of C* and N*, DFT's layers rebuild the face or react, so their saturation is unsure, and a real face may go on reacting.", "rev-vdW-DF2": 0.0, "r²SCAN+rVV10": 0.0, "optB88-vdW": 0.0, "RPBE": 0.0}, {"member": "NH3", "note": "In the model all sites are alike, and each fragment and top has the best place that was found, so on this face every site can act as the step's edge, and the terraces have no paths of their own. The precursor's carbon has no sink in the model's main runs, so any that stays shuts the face, and limits the growth by assumption. A lack of deposition by the precursor alone, or a window's upper end, is therefore no sign that it's stable. In the other limit, if its carbon can also become graphite with no barrier, which may be too easy, the precursor alone first goes on depositing at 325 °C in rev-vdW-DF2. Only bare C atoms and chains become graphite, so any other fragments can jam the face, and delay that by over 100 K. Near or below the simulated amounts of C* and N*, DFT's layers rebuild the face or react, so their saturation is unsure, and a real face may go on reacting.", "rev-vdW-DF2": 0.0, "r²SCAN+rVV10": 0.0, "optB88-vdW": 0.0, "RPBE": 0.0}, {"member": "O2", "note": "With shared crowding, 0 K. The precursor's own deposition leaves 0 K of rev-vdW-DF2's window if its carbon can also become graphite with no barrier. At 400 °C rev-vdW-DF2 favours solid MoC after Mo((CH3)3CN)2(N(CH3)2)2, by 0.27 eV an atom; and MoO2 after O2, by 1.51 eV an atom. The model keeps such atoms on top, for another dose to remove, so a real film may be less pure, or that solid. With O2 or O3 alone, all 12 checked published processes of Co, Cu, Ni and W gave oxides, which can't grow in these cycles, so the growth of metallic Mo is probably false. In the model all sites are alike, and each fragment and top has the best place that was found, so on this face every site can act as the step's edge, and the terraces have no paths of their own. The precursor's carbon has no sink in the model's main runs, so any that stays shuts the face, and limits the growth by assumption. A lack of deposition by the precursor alone, or a window's upper end, is therefore no sign that it's stable. In the other limit, if its carbon can also become graphite with no barrier, which may be too easy, the precursor alone first goes on depositing at 325 °C in rev-vdW-DF2. Only bare C atoms and chains become graphite, so any other fragments can jam the face, and delay that by over 100 K. Near or below the simulated amounts of C* and O*, DFT's layers rebuild the face or react, so their saturation is unsure, and a real face may go on reacting.", "rev-vdW-DF2": 50.0, "r²SCAN+rVV10": 25.0, "optB88-vdW": 50.0, "RPBE": 0.0}, {"member": "O2 and then H2", "note": "With shared crowding, 0 K. The precursor's own deposition leaves 0 K of rev-vdW-DF2's window if its carbon can also become graphite with no barrier. At 375 °C rev-vdW-DF2 favours solid MoC after Mo((CH3)3CN)2(N(CH3)2)2, by 0.27 eV an atom; and MoO2 after O2, by 1.53 eV an atom; and MoO2 after H2, by 0.40 eV an atom. The model keeps such atoms on top, for another dose to remove, so a real film may be less pure, or that solid. In the model all sites are alike, and each fragment and top has the best place that was found, so on this face every site can act as the step's edge, and the terraces have no paths of their own. The precursor's carbon has no sink in the model's main runs, so any that stays shuts the face, and limits the growth by assumption. A lack of deposition by the precursor alone, or a window's upper end, is therefore no sign that it's stable. In the other limit, if its carbon can also become graphite with no barrier, which may be too easy, the precursor alone first goes on depositing at 325 °C in rev-vdW-DF2. Only bare C atoms and chains become graphite, so any other fragments can jam the face, and delay that by over 100 K. MoO3 leaves as fast as its vapour pressure in the model allows at 350 °C in RPBE. That rate is an upper bound, and the pressure can be several powers of ten off, so any etching, onset or end of growth there is unsure. Up to 400 °C the film is etched as MoO3 in only some functionals (350 °C in RPBE), so that may be their error. At 350 °C that gas's vapour pressure is about 1e-16 Pa in rev-vdW-DF2, 1e-20 Pa in r²SCAN+rVV10, 1e-17 Pa in optB88-vdW and 1e-5 Pa in RPBE. Near or below the simulated amounts of C* and O*, DFT's layers rebuild the face or react, so their saturation is unsure, and a real face may go on reacting.", "rev-vdW-DF2": 75.0, "r²SCAN+rVV10": 25.0, "optB88-vdW": 50.0, "RPBE": 0.0}, {"member": "O3", "note": "With shared crowding, 0 K. The precursor's own deposition leaves 0 K of rev-vdW-DF2's window if its carbon can also become graphite with no barrier. At 400 °C rev-vdW-DF2 favours solid MoC after Mo((CH3)3CN)2(N(CH3)2)2, by 0.27 eV an atom; and MoO2 after O3, by 1.66 eV an atom. The model keeps such atoms on top, for another dose to remove, so a real film may be less pure, or that solid. With O2 or O3 alone, all 12 checked published processes of Co, Cu, Ni and W gave oxides, which can't grow in these cycles, so the growth of metallic Mo is probably false. In the model all sites are alike, and each fragment and top has the best place that was found, so on this face every site can act as the step's edge, and the terraces have no paths of their own. The precursor's carbon has no sink in the model's main runs, so any that stays shuts the face, and limits the growth by assumption. A lack of deposition by the precursor alone, or a window's upper end, is therefore no sign that it's stable. In the other limit, if its carbon can also become graphite with no barrier, which may be too easy, the precursor alone first goes on depositing at 325 °C in rev-vdW-DF2. Only bare C atoms and chains become graphite, so any other fragments can jam the face, and delay that by over 100 K. Near or below the simulated amounts of C* and O*, DFT's layers rebuild the face or react, so their saturation is unsure, and a real face may go on reacting.", "rev-vdW-DF2": 50.0, "r²SCAN+rVV10": 25.0, "optB88-vdW": 50.0, "RPBE": 0.0}, {"member": "O3 and then H2", "note": "With shared crowding, 0 K. The precursor's own deposition leaves 0 K of rev-vdW-DF2's window if its carbon can also become graphite with no barrier. At 375 °C rev-vdW-DF2 favours solid MoC after Mo((CH3)3CN)2(N(CH3)2)2, by 0.27 eV an atom; and MoO2 after O3, by 1.68 eV an atom; and MoO2 after H2, by 0.40 eV an atom. The model keeps such atoms on top, for another dose to remove, so a real film may be less pure, or that solid. In the model all sites are alike, and each fragment and top has the best place that was found, so on this face every site can act as the step's edge, and the terraces have no paths of their own. The precursor's carbon has no sink in the model's main runs, so any that stays shuts the face, and limits the growth by assumption. A lack of deposition by the precursor alone, or a window's upper end, is therefore no sign that it's stable. In the other limit, if its carbon can also become graphite with no barrier, which may be too easy, the precursor alone first goes on depositing at 325 °C in rev-vdW-DF2. Only bare C atoms and chains become graphite, so any other fragments can jam the face, and delay that by over 100 K. MoO3 leaves as fast as its vapour pressure in the model allows at 350 °C in RPBE. That rate is an upper bound, and the pressure can be several powers of ten off, so any etching, onset or end of growth there is unsure. Up to 400 °C the film is etched as MoO3 in only some functionals (350 °C in RPBE), so that may be their error. At 350 °C that gas's vapour pressure is about 1e-16 Pa in rev-vdW-DF2, 1e-20 Pa in r²SCAN+rVV10, 1e-17 Pa in optB88-vdW and 1e-5 Pa in RPBE. Near or below the simulated amounts of C* and O*, DFT's layers rebuild the face or react, so their saturation is unsure, and a real face may go on reacting.", "rev-vdW-DF2": 75.0, "r²SCAN+rVV10": 25.0, "optB88-vdW": 50.0, "RPBE": 0.0}, {"member": "Si2H6", "note": "In the model all sites are alike, and each fragment and top has the best place that was found, so on this face every site can act as the step's edge, and the terraces have no paths of their own. The precursor's carbon has no sink in the model's main runs, so any that stays shuts the face, and limits the growth by assumption. A lack of deposition by the precursor alone, or a window's upper end, is therefore no sign that it's stable. In the other limit, if its carbon can also become graphite with no barrier, which may be too easy, the precursor alone first goes on depositing at 325 °C in rev-vdW-DF2. Only bare C atoms and chains become graphite, so any other fragments can jam the face, and delay that by over 100 K. Near or below the simulated amounts of C*, DFT's layers rebuild the face or react, so their saturation is unsure, and a real face may go on reacting.", "rev-vdW-DF2": 0.0, "r²SCAN+rVV10": 0.0, "optB88-vdW": 0.0, "RPBE": 0.0}, {"member": "SiH4", "note": "In the model all sites are alike, and each fragment and top has the best place that was found, so on this face every site can act as the step's edge, and the terraces have no paths of their own. The precursor's carbon has no sink in the model's main runs, so any that stays shuts the face, and limits the growth by assumption. A lack of deposition by the precursor alone, or a window's upper end, is therefore no sign that it's stable. In the other limit, if its carbon can also become graphite with no barrier, which may be too easy, the precursor alone first goes on depositing at 325 °C in rev-vdW-DF2. Only bare C atoms and chains become graphite, so any other fragments can jam the face, and delay that by over 100 K. Near or below the simulated amounts of C*, DFT's layers rebuild the face or react, so their saturation is unsure, and a real face may go on reacting.", "rev-vdW-DF2": 0.0, "r²SCAN+rVV10": 0.0, "optB88-vdW": 0.0, "RPBE": 0.0}], "agreement": {"margin": 25.0, "all methods but RPBE": {"on_each_member's_sign": {"agree": 1, "disagree": 0, "too_close_to_tell": 13}, "on_each_pair's_order": {"agree": 8, "disagree": 0, "too_close_to_tell": 83}}, "all methods": {"on_each_member's_sign": {"agree": 0, "disagree": 0, "too_close_to_tell": 14}, "on_each_pair's_order": {"agree": 0, "disagree": 0, "too_close_to_tell": 91}}, "r²SCAN+rVV10 against rev-vdW-DF2": {"on_each_member's_sign": {"agree": 1, "disagree": 0, "too_close_to_tell": 13}, "on_each_pair's_order": {"agree": 8, "disagree": 0, "too_close_to_tell": 83}, "mean_difference": -14.3, "mean_absolute_difference_as_percent_of_the_mean_size": 53.3, "mean_absolute_difference_in_changes_between_members_as_percent_of_their_mean_size": 55.8}, "optB88-vdW against rev-vdW-DF2": {"on_each_member's_sign": {"agree": 6, "disagree": 0, "too_close_to_tell": 8}, "on_each_pair's_order": {"agree": 48, "disagree": 0, "too_close_to_tell": 43}, "mean_difference": -3.57, "mean_absolute_difference_as_percent_of_the_mean_size": 13.3, "mean_absolute_difference_in_changes_between_members_as_percent_of_their_mean_size": 18.6}, "RPBE against rev-vdW-DF2": {"on_each_member's_sign": {"agree": 0, "disagree": 0, "too_close_to_tell": 14}, "on_each_pair's_order": {"agree": 0, "disagree": 0, "too_close_to_tell": 91}, "mean_difference": -26.8, "mean_absolute_difference_as_percent_of_the_mean_size": 100.0, "mean_absolute_difference_in_changes_between_members_as_percent_of_their_mean_size": 100.0}}}]}